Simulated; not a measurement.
{"material": "I4/mmm MoSi₂(001) on R-3m B(01-12)", "family": "metals on semiconductors and insulators", "design": {"substrate": "B", "film": "MoSi2", "fit": 1}, "method": "One abrupt interface between two stoichiometric slabs in vacuum, at 0 K, with the film strained to the substrate. Indices are on the axes of each space group's standard setting. Each crystal was relaxed beforehand in r²SCAN+rVV10 in VASP. The learned potential PET-MAD ranked its faces and endings, and with D3 chose the arrangement, and but for magnetic metals and some other magnets set the film's thinning and inner displacements and each slab's far face, which DFT holds as they are. r²SCAN+rVV10 in our DFT code (PAW, 480 eV, dipole correction) relaxed up to 6 Å on each side of the interface, and the same atoms of each slab alone, for up to three pairs of endings. The values are those of the pair with the highest work of separation less the cost of its two cuts, which is the potential's less what the bare slabs gain in DFT. Band edges are those of the unstrained bulk crystals in HSE06, plus any spin–orbit shift from r²SCAN in VASP, lined up by the atoms' potentials in each slab's middle, and followed to the interface along any field there.", "check_against_measurements": {"summary": "The barriers were compared with published measurements on 249 pairs, whatever face was measured and with a pair's two barriers related by its measured gap, and were 0.45 eV off for electrons and 0.53 for holes (root mean square), with the largest misses on wide gaps. Their differences between two substrates under one metal beat predicting none, though for electrons only narrowly without the gaps of over 5 eV, but those between two metals on one substrate didn't: they were 0.44 eV off against 0.38, though 70% of those measured at 0.2 eV or more had the right sign. The works were compared with those of 62 pairs, mostly from liquid drops on ceramics or glass and then raised by 28% (the median by which the solid metals' calculated surface energies exceed their liquids' measured surface tensions), and were 0.76 J/m² too high on average, most of all on nitrides, SiC and diamond, and their differences were worse than predicting none (1.04 against 0.54 J/m²). The dipole is unchecked. Where two metals' barriers were calculated to differ by 0.65 eV or more, the measured difference was typically a third of that, so a ranking of metals is the calculation's, and may not hold in real contacts. The 25 electron barriers that were calculated at 0.6 eV or less, with 1.5 eV or more for holes, were 0.5 eV too low on average. About a fifth of the library was added after this comparison: most of its magnets, ordered alloys and semimetals, every crystal of over 24 atoms, and those with Pr, Nd or a noble gas. Eleven electron barriers with those metals, seven of them Cr's, were then 0.77 eV off, or 0.43 without Cr on BN, which was 2.2 eV too low. Three more were stopped unfinished.", "properties": {"electron barrier": {"bar": "missed, with an error in a change of substrate of 0.63 eV, against a bar of 0.40 and 1.31 for predicting no change", "least_change_taken_as_resolved": "0.65 eV"}, "hole barrier": {"bar": "missed, with an error in a change of substrate of 0.80 eV, against a bar of 0.40 and 1.71 for predicting no change", "least_change_taken_as_resolved": "0.8 eV"}}, "failed": {"a barrier's change between two metals on one substrate": "an error of 0.44 eV, against a bar of 0.40 and 0.38 for predicting no change", "work of separation": "an error in a change of 1.04 J/m², against a bar of 0.45 and 0.54 for predicting no change"}}, "known_limit": "Against measurements of liquid metals on crystals with a gap, this method's works of separation did worse than predicting no change. They are those of ideal, clean faces, and can be many times the measured ones, above all on diamond, SiC and nitrides. Our DFT code often warns that a k-mesh, which is shifted off Γ, lacks the crystal's symmetry. For 107 bulk crystals with that warning, the HSE06 gaps were within 0.1 eV of VASP's. Its effect on the slabs is untested.", "warnings": ["Nothing tests how far the two crystals would react in time, or whether this interface could be grown. Other faces, endings or oxygen contents can give very different values."], "substrate": {"formula": "B", "space_group": "R-3m", "lattice_lengths_A": [4.896, 4.896, 12.508], "face": "(01-12)", "cells_in_the_ending": 1, "outer_planes_before_relaxing": "B, B₂ at 0.4 Å, B₂ at 1.0 Å, B₂ at 1.6 Å", "hse06_gap_eV": 2.05, "r2scan_rvv10_gap_without_spin_orbit_coupling_eV": 1.59, "spin_orbit_coupling_included": false, "bare_ionisation_energy_eV": 5.42, "bare_electron_affinity_eV": 3.37}, "film": {"formula": "MoSi2", "space_group": "I4/mmm", "lattice_lengths_A": [3.198, 3.198, 7.817], "face": "(001)", "cells_in_the_ending": 1, "outer_planes_before_relaxing": "Si, Mo at 1.3 Å, Si at 2.6 Å", "on_the_relaxed_bare_face": "each element's outermost atom lies at a depth of 0.0 Å for Si and 1.2 Å for Mo", "note": "The lattice lengths are the unstrained crystal's, and the bare levels the strained film's.", "bare_work_function_eV": 4.61}, "fit": "5 cells of MoSi₂(001) on 2 of B(01-12), with [2-10] along [20-2-1], in 49.3 Å² and 165 atoms; the film is strained by −0.4% and −3.2% in the plane and +1.0% along its normal", "values": {"electron_barrier_eV": 1.56, "hole_barrier_eV": 0.49, "work_of_separation_J_per_m2": 3.14, "shortest_distance_across_A": 1.91, "interface_dipole_eV": -0.32}, "standard_errors": {}, "definitions": {"electron_barrier_eV": "The substrate's conduction edge less the Fermi level.", "hole_barrier_eV": "The Fermi level less the substrate's valence edge.", "work_of_separation_J_per_m2": "The energy to part the interface into two relaxed slabs, with the film still strained.", "shortest_distance_across_A": "The shortest distance between an atom of the substrate and one of the film.", "interface_dipole_eV": "How far joining raises the film's levels against the substrate's, from where a common vacuum level puts them."}, "search": ["the learned potential PET-MAD, with D3's dispersion, relaxed 32 placings, and has a work of separation of 3.28 J/m² for this one", "B ends, before relaxing and in one cell of its face, in B, B₂ at 0.4 Å, B₂ at 1.0 Å, B₂ at 1.6 Å", "MoSi₂ ends, before relaxing and in one cell of its face, in Si, Mo at 1.3 Å, Si at 2.6 Å"], "other_endings": [], "bonding": "shortest distance across 1.91 Å (Si–B, the film's atom first); contacts within 1.17 times their covalent radii and 0.7 Å of both atoms' shortest: Si–B 10.1 per nm² at 1.91–2.27 Å, Mo–B 2.0 per nm² at 2.55 Å", "structure": {"cell_A": [[4.896, 5.037, 0.0], [-4.896, 5.037, 0.0], [0.0, 0.0, 43.2]], "symbols": "B B B B B B B B B B B B B B B B B B B B B B B B B B B B B B B B B B B B B B B B B B B B B B B B B B B B B B B B B B B B B B B B B B B B B B B B B B B B B B B B B B B B B B B B B B B B B B B B B B B B B B B B B B B B B B B B B B B B B B B B Si Mo Si Si Mo Si Si Mo Si Si Mo Si Si Mo Si Si Mo Si Si Mo Si Si Mo Si Si Mo Si Si Mo Si Si Mo Si Si Mo Si Si Mo Si Si Mo Si Si Mo Si", "substrate_atoms": 120, "positions_from_the_learned_potential_A": [[-2.45, 7.47, 7.31], [3.26, 3.79, 7.66], [1.64, 3.79, 7.66], [-0.88, 7.37, 8.2], [0.88, 2.33, 8.21], [-2.45, 6.41, 8.65], [2.45, 4.8, 8.76], [0.98, 3.83, 9.25], [-0.98, 8.87, 9.25], [1.58, 2.27, 9.88], [-1.58, 7.31, 9.88], [2.45, 3.78, 10.26], [-0.0, 9.85, 10.64], [0.87, 1.28, 11.03], [-0.87, 6.32, 11.03], [1.44, 4.74, 11.68], [3.45, 4.74, 11.68], [0.0, 3.77, 12.12], [-0.0, 7.14, 12.26], [-1.44, 6.17, 12.71], [-3.45, 6.17, 12.71], [4.03, 4.61, 13.37], [0.87, 4.61, 13.37], [-0.0, 6.14, 13.74], [-2.45, 7.15, 14.15], [3.32, 3.64, 14.52], [1.58, 3.64, 14.52], [-1.0, 7.12, 15.18], [1.0, 2.08, 15.18], [-2.45, 6.15, 15.63], [2.45, 4.49, 15.77], [1.0, 3.52, 16.22], [-1.0, 8.55, 16.22], [1.58, 1.95, 16.88], [-1.58, 6.99, 16.88], [2.45, 3.48, 17.25], [-0.0, 9.53, 17.66], [0.87, 0.98, 18.03], [-0.87, 6.02, 18.03], [1.44, 4.46, 18.69], [3.45, 4.46, 18.69], [0.0, 3.49, 19.14], [-0.0, 6.87, 19.28], [-1.44, 5.89, 19.73], [-3.46, 5.9, 19.73], [4.01, 4.32, 20.37], [0.86, 4.32, 20.38], [0.0, 5.84, 20.77], [-2.48, 6.84, 21.18], [-1.61, 8.37, 21.5], [1.57, 3.32, 21.53], [-1.02, 6.84, 22.17], [0.99, 1.75, 22.26], [-2.45, 5.85, 22.72], [2.44, 4.22, 22.73], [0.9, 3.26, 23.24], [-0.9, 8.36, 23.12], [1.61, 1.76, 23.97], [-1.58, 6.89, 23.8], [2.48, 3.38, 24.25], [2.45, 7.47, 7.31], [-1.64, 3.79, 7.66], [-3.26, 3.79, 7.66], [-0.88, 2.33, 8.2], [0.88, 7.36, 8.21], [2.45, 6.41, 8.65], [-2.45, 4.8, 8.76], [0.98, 8.87, 9.25], [-0.98, 3.83, 9.25], [1.58, 7.3, 9.88], [-1.58, 2.27, 9.88], [-2.45, 3.78, 10.26], [-0.0, 4.81, 10.64], [0.87, 6.32, 11.03], [-0.87, 1.28, 11.03], [-3.45, 4.74, 11.68], [-1.44, 4.74, 11.68], [0.0, 8.8, 12.12], [-0.0, 2.11, 12.26], [3.45, 6.17, 12.71], [1.44, 6.17, 12.71], [-0.87, 4.61, 13.37], [-4.03, 4.61, 13.37], [-0.0, 1.1, 13.74], [2.45, 7.15, 14.15], [-1.58, 3.64, 14.52], [-3.32, 3.64, 14.52], [-1.0, 2.08, 15.18], [1.0, 7.12, 15.18], [2.45, 6.15, 15.63], [-2.45, 4.49, 15.77], [1.0, 8.55, 16.22], [-1.0, 3.52, 16.22], [1.58, 6.99, 16.88], [-1.58, 1.95, 16.88], [-2.45, 3.48, 17.25], [-0.0, 4.49, 17.66], [0.87, 6.02, 18.03], [-0.87, 0.98, 18.03], [-3.45, 4.46, 18.69], [-1.44, 4.46, 18.69], [0.0, 8.52, 19.14], [-0.0, 1.83, 19.28], [3.46, 5.9, 19.71], [1.44, 5.89, 19.71], [-0.87, 4.33, 20.37], [-4.03, 4.32, 20.37], [-0.01, 0.78, 20.76], [2.47, 6.84, 21.1], [-1.57, 3.31, 21.48], [1.6, 8.35, 21.48], [-0.98, 1.74, 22.15], [1.02, 6.79, 22.13], [2.46, 5.84, 22.6], [-2.43, 4.19, 22.72], [0.92, 8.26, 23.12], [-0.93, 3.2, 23.15], [1.58, 6.72, 23.8], [-1.54, 1.63, 23.86], [-2.44, 3.16, 24.09], [-2.51, 4.02, 35.89], [-3.49, 6.04, 34.61], [-2.51, 4.02, 33.36], [-1.54, 2.01, 32.05], [-2.52, 4.02, 30.76], [-3.52, 6.04, 29.46], [-2.53, 4.04, 28.2], [-3.54, 6.07, 26.77], [-2.53, 4.14, 25.73], [0.43, 3.02, 35.89], [-0.55, 5.03, 34.61], [0.43, 3.02, 33.36], [-3.5, 6.04, 32.05], [0.42, 3.02, 30.76], [-0.55, 5.03, 29.48], [0.45, 3.01, 28.15], [-0.54, 4.97, 26.99], [0.49, 3.06, 25.49], [1.41, 6.04, 35.89], [0.43, 8.05, 34.61], [1.4, 6.04, 33.36], [2.38, 4.02, 32.05], [1.4, 6.04, 30.76], [0.41, 8.05, 29.47], [1.43, 6.03, 28.15], [0.42, 8.06, 26.98], [1.22, 6.01, 25.59], [4.34, 5.03, 35.89], [-1.53, 2.01, 34.61], [4.34, 5.03, 33.36], [0.42, 8.05, 32.05], [4.34, 5.03, 30.76], [-1.53, 2.01, 29.46], [4.32, 5.06, 28.08], [-1.55, 2.04, 26.89], [4.21, 5.25, 25.32], [-1.53, 7.05, 35.89], [2.38, 4.02, 34.61], [-1.53, 7.05, 33.36], [-0.56, 5.03, 32.05], [-1.54, 7.05, 30.76], [2.39, 4.03, 29.46], [-1.57, 7.04, 28.17], [2.42, 4.01, 26.74], [-1.33, 6.86, 25.67]], "relaxed_positions_A": [[-2.45, 7.47, 7.31], [3.26, 3.79, 7.66], [1.64, 3.79, 7.66], [-0.88, 7.37, 8.2], [0.88, 2.33, 8.21], [-2.45, 6.41, 8.65], [2.45, 4.8, 8.76], [0.98, 3.83, 9.25], [-0.98, 8.87, 9.25], [1.58, 2.27, 9.88], [-1.58, 7.31, 9.88], [2.45, 3.78, 10.26], [-0.0, 9.85, 10.64], [0.87, 1.28, 11.03], [-0.87, 6.32, 11.03], [1.44, 4.74, 11.68], [3.45, 4.74, 11.68], [0.0, 3.77, 12.12], [0.0, 7.14, 12.26], [-1.44, 6.17, 12.71], [-3.45, 6.17, 12.71], [4.03, 4.61, 13.37], [0.87, 4.61, 13.37], [0.0, 6.14, 13.74], [-2.45, 7.15, 14.15], [3.32, 3.64, 14.52], [1.58, 3.64, 14.52], [-1.0, 7.12, 15.18], [1.0, 2.08, 15.18], [-2.45, 6.15, 15.63], [2.45, 4.49, 15.77], [1.0, 3.52, 16.22], [-1.0, 8.55, 16.22], [1.58, 1.95, 16.88], [-1.58, 6.99, 16.88], [2.45, 3.48, 17.25], [0.0, 9.53, 17.66], [0.87, 0.98, 18.03], [-0.87, 6.02, 18.03], [1.44, 4.46, 18.69], [3.45, 4.46, 18.69], [0.0, 3.49, 19.14], [0.0, 6.87, 19.28], [-1.45, 5.89, 19.74], [-3.45, 5.9, 19.75], [4.01, 4.33, 20.38], [0.86, 4.33, 20.4], [0.0, 5.86, 20.77], [-2.48, 6.86, 21.23], [-1.6, 8.41, 21.54], [1.57, 3.36, 21.56], [-1.01, 6.86, 22.22], [1.0, 1.8, 22.28], [-2.44, 5.89, 22.74], [2.46, 4.26, 22.78], [0.92, 3.3, 23.28], [-0.9, 8.39, 23.16], [1.61, 1.79, 24.0], [-1.56, 6.92, 23.88], [2.49, 3.41, 24.29], [2.45, 7.47, 7.31], [-1.64, 3.79, 7.66], [-3.26, 3.79, 7.66], [-0.88, 2.33, 8.2], [0.88, 7.36, 8.21], [2.45, 6.41, 8.65], [-2.45, 4.8, 8.76], [0.98, 8.87, 9.25], [-0.98, 3.83, 9.25], [1.58, 7.3, 9.88], [-1.58, 2.27, 9.88], [-2.45, 3.78, 10.26], [-0.0, 4.81, 10.64], [0.87, 6.32, 11.03], [-0.87, 1.28, 11.03], [-3.45, 4.74, 11.68], [-1.44, 4.74, 11.68], [0.0, 8.8, 12.12], [0.0, 2.11, 12.26], [3.45, 6.17, 12.71], [1.44, 6.17, 12.71], [-0.87, 4.61, 13.37], [-4.03, 4.61, 13.37], [0.0, 1.1, 13.74], [2.45, 7.15, 14.15], [-1.58, 3.64, 14.52], [-3.32, 3.64, 14.52], [-1.0, 2.08, 15.18], [1.0, 7.12, 15.18], [2.45, 6.15, 15.63], [-2.45, 4.49, 15.77], [1.0, 8.55, 16.22], [-1.0, 3.52, 16.22], [1.58, 6.99, 16.88], [-1.58, 1.95, 16.88], [-2.45, 3.48, 17.25], [0.0, 4.49, 17.66], [0.87, 6.02, 18.03], [-0.87, 0.98, 18.03], [-3.45, 4.46, 18.69], [-1.44, 4.46, 18.69], [0.0, 8.52, 19.14], [0.0, 1.83, 19.28], [3.45, 5.89, 19.72], [1.44, 5.89, 19.73], [-0.87, 4.34, 20.38], [-4.03, 4.33, 20.39], [-0.01, 0.82, 20.76], [2.45, 6.87, 21.15], [-1.57, 3.36, 21.52], [1.59, 8.4, 21.52], [-0.99, 1.79, 22.17], [1.01, 6.83, 22.19], [2.46, 5.88, 22.64], [-2.43, 4.22, 22.77], [0.93, 8.31, 23.19], [-0.92, 3.24, 23.18], [1.6, 6.77, 23.87], [-1.52, 1.69, 23.87], [-2.42, 3.22, 24.15], [-2.4, 4.02, 36.04], [-3.39, 6.04, 34.77], [-2.41, 4.02, 33.52], [-1.43, 2.01, 32.2], [-2.41, 4.02, 30.92], [-3.4, 6.04, 29.62], [-2.45, 4.06, 28.32], [-3.46, 6.08, 26.82], [-2.42, 4.1, 25.86], [0.53, 3.01, 36.04], [-0.45, 5.03, 34.77], [0.53, 3.01, 33.52], [-3.39, 6.04, 32.2], [0.53, 3.02, 30.92], [-0.44, 5.03, 29.63], [0.55, 2.98, 28.27], [-0.41, 4.96, 27.1], [0.62, 3.11, 25.57], [1.51, 6.04, 36.04], [0.53, 8.05, 34.77], [1.51, 6.04, 33.52], [2.49, 4.02, 32.2], [1.51, 6.04, 30.92], [0.51, 8.04, 29.61], [1.53, 6.06, 28.29], [0.51, 8.06, 27.09], [1.35, 6.02, 25.7], [4.45, 5.03, 36.04], [-1.43, 2.01, 34.77], [4.45, 5.03, 33.52], [0.53, 8.05, 32.2], [4.44, 5.03, 30.92], [-1.42, 2.01, 29.61], [4.43, 5.06, 28.21], [-1.46, 2.06, 27.06], [4.24, 5.43, 25.38], [-1.42, 7.04, 36.04], [2.49, 4.02, 34.77], [-1.43, 7.04, 33.52], [-0.45, 5.03, 32.2], [-1.43, 7.05, 30.92], [2.49, 4.03, 29.62], [-1.46, 7.03, 28.26], [2.57, 4.01, 26.77], [-1.26, 6.83, 25.76]], "largest_force_eV_per_A": 0.049}, "run_times": ["structure search with the learned potential PET-MAD and D3 (165 atoms): 398 s on 16 vCPUs (AMD EPYC).", "r²SCAN+rVV10 potentials and edges of a bulk crystal in our DFT code (12 atoms): 4 s on 16 vCPUs (AMD EPYC).", "HSE06 band edges of a bulk crystal in our DFT code (12 atoms): 7 s on 16 vCPUs (Intel Xeon).", "r²SCAN+rVV10 relaxation of a slab in our DFT code, 3 runs (45 to 165 atoms): 44 to 205 s each on 16 vCPUs (Intel Xeon).", "r²SCAN+rVV10 single point of a slab in our DFT code, 3 runs (45 to 165 atoms): 31 to 411 s each on 16 vCPUs (Intel Xeon)."]}